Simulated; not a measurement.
{"title": "Native point defects in RhSi", "crystal": {"formula": "RhSi", "structure": "B20", "space group": "P2_13 (198)", "r²SCAN conventional cell's edges in Å, and its angles": [4.683, 4.683, 4.683, 90.0, 90.0, 90.0]}, "method": "Plane-wave PAW DFT in our DFT code, in a periodic cell of 128 sites, at the perfect crystal's lattice at 0 K, with no spin–orbit coupling or zero-point energy. The learned potential PET-MAD proposed the starting structures, and gives none of the values. Structures and vibrations are r²SCAN's, without spin, with 0.25 eV of Gaussian smearing and k-points about 0.24 Å⁻¹ apart. Energies are single points on an interpolated mesh that is three times as fine, extrapolated from 0.15 eV of smearing to none, each with a search for lower electronic and magnetic states at 0.34 Å⁻¹. PBEsol and RPBE take those structures, scaled to their own volumes of the crystal. The smooth cutoff's middle is 450 eV in r²SCAN and 360 eV in the others. Each energy is corrected to zero pressure, by r²SCAN's stress and bulk modulus. The vibrations of 1 higher form were run separately, in 20 minutes on an H100, and aren't among its listed runs.", "lab_check": "This method missed its lab check. The main method differed from the measured values of 12 energies of vacancies' formation and migration by 12% on average; 5 elements' activation energies of self-diffusion by 3% on average; 5 elements' diffusion coefficients at high temperatures by a factor of 6.9 on average (all too low); 7 tracers' activation energies in compounds by 27% on average (5 too high); and 4 tracers' diffusion coefficients in compounds by a factor of 110 on average (all too low). Those are in Al, Co, Cu, Mo, MoSi2, Ni2Si, Ni3Al, NiAl, TiAl and W, and we found no firm value for Ru, Rh or Ir. Only the compounds' tracers were outside our limits. Compounds were taken as exactly stoichiometric, though a slight excess of one element can move their energies by more than these misses.", "our_tests": "In r²SCAN, in five or six crystals of high symmetry, cells of over twice the size moved 24 single defects' formation energies by 2% on average (0.13 eV at most), and 10 vacancies' barriers by 2% (0.08 eV). One of those cells' 9 searches for an interstitial missed its lowest form, by 0.2 eV. Denser k-points moved such energies by under 1% on average, and prefactors by up to threefold. A second search, on another potential, repeated 20 of 20 defects' barriers, and VASP's single points differed on 13 by under 1% on average (0.04 eV at most). A search can still miss a lower form or route. ", "about": "Defects are dilute and in equilibrium, which a real film may be far from at 400 °C or less. All methods take their entropies from r²SCAN's classical harmonic vibrations, with any under 1.0 THz raised to that, and with an even thermal expansion to first order. Electrons' and spins' entropies are left out. A compound's formation energies are effective ones: the slope of the Arrhenius plot of a defect's number at 300 °C, at a fixed composition, which is about zero for the defect that holds an excess. An excess of either element is held in solution, though a real crystal may shed it as another phase. Lengths are in Å, volumes in Å³, charges in e and moments in μB. Bader charges are rough, and are left out where the program found their basins unstable.", "search": "Each unlike site's vacancy or antisite was shaken, and an extra atom was tried in the holes and as dumbbells. DFT relaxed the lowest few of each. A compound's vacancy may fall lower by taking in an atom of the other element, which isn't sought here.", "supercell": [[9.3657, 9.3657, 0.0], [9.3657, 0.0, 9.3657], [9.3657, -9.3657, 0.0]], "perfect crystal, in r²SCAN": {"Si": {"mean Bader charge": 0.81, "mean Bader volume": 10.2}, "Rh": {"mean Bader charge": -0.81, "mean Bader volume": 15.41}}, "defects": [{"defect": "Rh vacancy", "stoichiometric": {"effective formation energy, eV": {"r²SCAN": 1.14, "PBEsol": 1.32, "RPBE": 1.02}}, "0.2 at.% more Rh": {"effective formation energy, eV": {"r²SCAN": 2.22, "PBEsol": 2.31, "RPBE": 2.02}}, "0.2 at.% more Si": {"effective formation energy, eV": {"r²SCAN": 0.0, "PBEsol": 0.0, "RPBE": 0.0}}, "r²SCAN relaxation volume": -3.2, "in r²SCAN": {"parts": [{"part": "Rh vacancy", "neighbours": {"Si": "1 at 2.41, 3 at 2.43, 3 at 2.56", "Rh": "3 at 2.75, 3 at 2.83"}, "neighbours in the perfect cell": {"Si": "3 at 2.48, 4 at 2.53", "Rh": "6 at 2.89"}, "neighbours' mean Bader charges": {"Si": 0.84, "Rh": -0.91}}]}, "structure": {"elements, in order": "Si64Rh63", "positions": [[19.4969, 1.6059, 3.058], [10.9332, -6.2893, 0.7495], [3.1308, 0.7735, 1.655], [13.3618, -5.4721, 3.9094], [14.7921, 6.2879, 3.0819], [6.2863, -1.6021, 0.7376], [7.7589, -3.9327, 1.6065], [8.6186, -0.7317, 3.943], [5.3617, 1.6625, 3.0202], [6.2507, 3.028, 0.7891], [7.7729, 0.7436, 1.6102], [8.6262, 3.9452, 3.9449], [24.1548, 1.5979, 7.7606], [15.6466, -6.2932, 5.4315], [7.756, 0.7401, 6.277], [17.9926, -5.4238, 8.6272], [14.7651, -3.1069, 3.0768], [15.6544, -1.5926, 0.7407], [7.7525, 5.4088, 1.5982], [17.9931, -0.7443, 3.9425], [10.1157, -3.083, 3.0774], [10.9686, -1.6026, 0.741], [12.4564, -3.9094, 1.6065], [13.3185, -0.7411, 3.9443], [19.473, 6.2827, 7.7657], [10.9705, -1.5989, 5.4251], [12.4521, -3.9539, 6.2773], [13.3054, -0.7282, 8.6396], [10.1021, 1.6009, 3.085], [10.9683, 3.0845, 0.7388], [12.4497, 0.7421, 1.6018], [13.309, 3.9402, 3.9407], [10.1073, 1.6056, 7.7746], [10.957, 3.0764, 5.4175], [12.4478, 0.7358, 6.2755], [13.3137, 3.9335, 8.592], [10.104, 6.2813, 3.0826], [10.9782, 7.7714, 0.745], [12.4459, 5.4216, 1.5983], [13.3174, 8.617, 3.9394], [19.4688, -3.079, 7.7618], [20.337, -1.6001, 5.4214], [12.4481, 5.4214, 6.2855], [22.6793, -0.7347, 8.6156], [14.7896, -3.0798, 7.7672], [15.6496, -1.6032, 5.4271], [17.1284, -3.9471, 6.2828], [17.99, -0.7385, 8.6299], [14.7914, 1.5985, 3.0843], [15.6479, 3.0811, 0.7426], [17.1309, 0.7386, 1.6113], [17.9824, 3.9421, 3.9474], [14.7839, 1.6247, 7.7896], [15.6513, 3.0715, 5.4239], [17.1343, 0.7403, 6.2859], [17.9844, 3.9379, 8.6367], [14.7844, 6.2743, 7.7659], [15.6501, 7.7716, 5.4145], [17.1321, 5.4197, 6.2818], [17.989, 8.6235, 8.6291], [19.4744, 1.6003, 7.7626], [20.3467, 3.0846, 5.411], [21.8105, 0.738, 6.2848], [22.6712, 3.944, 8.6268], [12.4368, -7.7011, 3.9235], [11.1168, -5.388, 2.9668], [10.061, -8.6693, 0.7192], [8.6523, -1.6258, 1.6317], [7.7318, -3.048, 3.9725], [6.3094, -0.6959, 3.0362], [5.4008, -3.9668, 0.7155], [8.6548, 3.0578, 1.6351], [7.7205, 1.6464, 3.9679], [15.6308, -5.4126, 3.0182], [5.3598, 0.7589, 0.7296], [18.0159, -6.3146, 6.3109], [17.1042, -7.7337, 8.6595], [15.6745, -5.4003, 7.7444], [14.7435, -8.6507, 5.3788], [18.0138, -1.6354, 1.6331], [17.0885, -3.0769, 3.9624], [15.6744, -0.7223, 3.0603], [14.6737, -4.0926, 0.7051], [13.3572, -1.631, 1.6154], [12.4261, -3.0369, 3.9866], [11.0009, -0.7142, 3.0509], [10.0722, -3.9618, 0.7182], [13.3401, -1.6239, 6.3182], [12.4191, -3.0551, 8.6458], [11.0214, -0.6747, 7.7422], [10.0834, -3.9971, 5.3578], [13.3315, 3.0585, 1.6243], [12.4254, 1.6226, 3.9652], [10.991, 3.9673, 3.0594], [10.0859, 0.7154, 0.7174], [13.3225, 3.0328, 6.3138], [12.4124, 1.7163, 8.7759], [20.3518, -5.4011, 7.731], [10.0725, 0.7104, 5.3905], [3.9766, -1.6307, 1.6251], [12.4245, 6.304, 3.9675], [20.3679, -0.723, 3.0599], [10.0794, 5.4027, 0.712], [22.7047, -1.6279, 6.3087], [21.7909, -3.0479, 8.6447], [20.3517, -0.7192, 7.7398], [19.4469, -3.9619, 5.4021], [18.0088, -1.6188, 6.3015], [17.1092, -3.0571, 8.6446], [15.6696, -0.6986, 7.7596], [14.7669, -3.978, 5.4057], [8.6551, -6.2983, 1.6501], [17.1122, 1.6226, 3.9674], [15.6723, 3.9647, 3.0603], [14.7673, 0.7176, 0.7182], [18.0253, 3.0498, 6.3067], [17.1129, 1.623, 8.6608], [15.6936, 3.9638, 7.7196], [14.7673, 0.7155, 5.4052], [8.6683, -1.6439, 6.3269], [17.0649, 6.3065, 8.6799], [25.0454, -0.7075, 7.7309], [14.758, 5.3892, 5.3971], [13.3321, -6.3181, 6.3134], [21.7884, 1.6235, 8.6496], [20.353, 3.9708, 7.7379], [19.4669, 0.7204, 5.3813]]}}, {"defect": "Si vacancy", "stoichiometric": {"effective formation energy, eV": {"r²SCAN": 1.14, "PBEsol": 1.32, "RPBE": 1.02}}, "0.2 at.% more Rh": {"effective formation energy, eV": {"r²SCAN": 0.06, "PBEsol": 0.32, "RPBE": 0.01}}, "0.2 at.% more Si": {"effective formation energy, eV": {"r²SCAN": 2.27, "PBEsol": 2.63, "RPBE": 2.04}}, "r²SCAN relaxation volume": -2.1, "in r²SCAN": {"parts": [{"part": "Si vacancy", "neighbours": {"Rh": "4 at 2.53, 3 at 2.60", "Si": "3 at 2.77, 3 at 2.80"}, "neighbours in the perfect cell": {"Rh": "3 at 2.48, 4 at 2.53", "Si": "6 at 2.90"}, "neighbours' mean Bader charges": {"Rh": -0.79, "Si": 0.75}}]}, "structure": {"elements, in order": "Si63Rh64", "positions": [[10.9224, -6.3455, 0.8101], [2.9806, 0.7866, 1.6631], [13.3066, -5.4299, 3.9415], [14.79, 6.2842, 3.0874], [6.2724, -1.5964, 0.7429], [7.7693, -3.9474, 1.606], [8.6212, -0.7421, 3.9419], [5.4105, 1.5999, 3.0886], [6.2746, 3.0804, 0.7447], [7.7515, 0.7408, 1.6006], [8.625, 3.9557, 3.9421], [24.1543, 1.5956, 7.7656], [15.6528, -6.2817, 5.4219], [7.7639, 0.7439, 6.2874], [17.996, -5.4278, 8.6302], [14.8049, -3.0657, 3.0857], [15.663, -1.5933, 0.7471], [7.7691, 5.4326, 1.6025], [18.0531, -0.6389, 3.8959], [10.1053, -3.0823, 3.0846], [10.9634, -1.6044, 0.7396], [12.4547, -3.9358, 1.5977], [13.3143, -0.7379, 3.9417], [19.4758, 6.268, 7.7484], [10.966, -1.6072, 5.4207], [12.4494, -3.9594, 6.2729], [13.2973, -0.7424, 8.6423], [10.1036, 1.6035, 3.0795], [10.9664, 3.0822, 0.7272], [12.4492, 0.741, 1.5969], [13.3115, 3.9432, 3.9392], [10.109, 1.6018, 7.7654], [10.9661, 3.086, 5.425], [12.445, 0.7412, 6.29], [13.3005, 3.9357, 8.6387], [10.113, 6.2968, 3.0828], [10.9659, 7.7662, 0.7471], [12.4462, 5.4201, 1.5989], [13.2761, 8.6419, 3.9351], [19.4774, -3.0829, 7.7643], [20.3251, -1.5688, 5.4065], [12.447, 5.4222, 6.2875], [22.6775, -0.7399, 8.6263], [14.7911, -3.0838, 7.7667], [15.6666, -1.5902, 5.4251], [17.133, -3.9309, 6.2792], [17.9889, -0.7389, 8.6284], [14.7894, 1.5982, 3.081], [15.6546, 3.0767, 0.745], [17.2, 0.7847, 1.6625], [18.0525, 3.873, 3.8981], [14.7728, 1.5971, 7.7805], [15.6429, 3.0853, 5.4304], [17.1371, 0.7412, 6.2821], [17.9925, 3.9381, 8.616], [14.7905, 6.2824, 7.7662], [15.6506, 7.7612, 5.4227], [17.1372, 5.4097, 6.2762], [17.9875, 8.6182, 8.6185], [19.4729, 1.5942, 7.7518], [20.2862, 3.0198, 5.3218], [21.7966, 0.7479, 6.2517], [22.6693, 3.9399, 8.6138], [13.3428, -6.304, 1.6296], [12.4739, -7.7246, 3.9769], [11.0285, -5.3298, 3.0155], [10.0398, -8.6873, 0.6468], [8.6515, -1.6278, 1.6317], [7.7419, -3.0585, 3.9765], [6.3114, -0.7123, 3.0543], [5.3916, -3.9783, 0.7067], [8.6554, 3.0518, 1.631], [7.7314, 1.6342, 3.9692], [15.6909, -5.3814, 3.0515], [5.3605, 0.7093, 0.7285], [18.0217, -6.31, 6.3108], [17.0913, -7.7251, 8.6563], [15.6853, -5.3898, 7.733], [14.7743, -8.6675, 5.4065], [18.0194, -1.6354, 1.621], [17.1187, -3.019, 3.9733], [15.6887, -0.7011, 3.0506], [14.7679, -3.962, 0.7143], [13.3379, -1.6273, 1.6305], [12.429, -3.0302, 3.9872], [10.9955, -0.7082, 3.0486], [10.0666, -3.9735, 0.7013], [13.3507, -1.6436, 6.3264], [12.4095, -3.0626, 8.6527], [11.0117, -0.7218, 7.7128], [10.0748, -3.9816, 5.384], [13.3351, 3.0511, 1.6272], [12.4153, 1.6342, 3.9712], [10.9935, 3.9757, 3.0487], [10.0731, 0.7137, 0.7071], [13.3345, 3.0525, 6.3135], [12.4084, 1.6323, 8.6644], [20.3665, -5.4005, 7.7415], [10.0728, 0.7117, 5.3912], [3.972, -1.6494, 1.6369], [12.4308, 6.2986, 3.9849], [20.3672, -0.7668, 3.0415], [10.0758, 5.3822, 0.6986], [22.7034, -1.6304, 6.3134], [21.7898, -3.0594, 8.6568], [20.3748, -0.7235, 7.7499], [19.4443, -3.9699, 5.3953], [18.0269, -1.6302, 6.3321], [17.0969, -3.0502, 8.661], [15.6771, -0.7024, 7.7455], [14.77, -3.9698, 5.3852], [8.6449, -6.3035, 1.6206], [17.0368, 1.6675, 4.0044], [15.6806, 3.9816, 3.0423], [14.7657, 0.7064, 0.7176], [18.0113, 3.0532, 6.3183], [17.0885, 1.6314, 8.6665], [15.6691, 3.9686, 7.7435], [14.7371, 0.6955, 5.4047], [8.6548, -1.6308, 6.3102], [17.1044, 6.3049, 8.6448], [25.0467, -0.7169, 7.7423], [14.7667, 5.3919, 5.3998], [13.3562, -6.3194, 6.313], [21.7855, 1.6285, 8.6527], [20.3635, 3.9543, 7.7021], [19.4317, 0.7057, 5.4493]]}}, {"defect": "Rh on Si's site", "stoichiometric": {"effective formation energy, eV": {"r²SCAN": 2.06, "PBEsol": 1.98, "RPBE": 1.9}}, "0.2 at.% more Rh": {"effective formation energy, eV": {"r²SCAN": -0.11, "PBEsol": 0.0, "RPBE": -0.11}}, "0.2 at.% more Si": {"effective formation energy, eV": {"r²SCAN": 4.33, "PBEsol": 4.61, "RPBE": 3.94}}, "r²SCAN relaxation volume": 5.7, "in r²SCAN": {"parts": [{"part": "Rh on Si's site", "neighbours": {"Rh": "3 at 2.66, 1 at 2.68, 3 at 2.69", "Si": "3 at 2.71, 3 at 2.75"}, "Bader charge": -0.25, "Bader volume": 14.3}]}, "structure": {"elements, in order": "Si63Rh65", "positions": [[10.8999, -6.3621, 0.8697], [2.9409, 0.7778, 1.6752], [13.3268, -5.4176, 3.96], [14.7915, 6.281, 3.0794], [6.262, -1.5902, 0.7407], [7.7328, -3.9134, 1.5818], [8.624, -0.7442, 3.942], [5.4449, 1.5954, 3.0816], [6.272, 3.0761, 0.7496], [7.7464, 0.7438, 1.5994], [8.6238, 3.9608, 3.939], [24.1574, 1.6034, 7.7671], [15.6568, -6.2808, 5.4179], [7.7745, 0.7447, 6.2885], [17.9717, -5.3915, 8.5961], [14.8133, -3.0542, 3.0856], [15.6742, -1.5881, 0.7468], [7.774, 5.4352, 1.6069], [18.0654, -0.5989, 3.9045], [10.0952, -3.0485, 3.0816], [10.9624, -1.6058, 0.75], [12.4672, -3.9198, 1.5728], [13.3177, -0.7323, 3.9331], [19.4755, 6.2593, 7.737], [10.9574, -1.6104, 5.4153], [12.4473, -3.9618, 6.2626], [13.2869, -0.7402, 8.6448], [10.1013, 1.6058, 3.077], [10.9634, 3.0832, 0.7221], [12.4513, 0.7406, 1.5995], [13.3128, 3.9327, 3.9381], [10.1061, 1.6119, 7.7318], [10.9664, 3.0832, 5.4271], [12.4397, 0.7497, 6.2934], [13.2951, 3.936, 8.65], [10.1061, 6.2626, 3.0874], [10.984, 7.746, 0.7349], [12.4421, 5.416, 1.5979], [13.3298, 8.5958, 3.9506], [19.4695, -3.0844, 7.7674], [20.3404, -1.6225, 5.4522], [12.4488, 5.4087, 6.2988], [22.689, -0.7416, 8.6396], [14.7819, -3.0748, 7.7575], [15.6691, -1.5797, 5.4229], [17.1308, -3.9204, 6.273], [17.988, -0.7352, 8.6323], [14.7559, 1.6012, 3.0712], [15.6204, 3.1012, 0.7084], [17.2578, 0.807, 1.6781], [18.0693, 3.8133, 3.8755], [14.7614, 1.5974, 7.7891], [15.6274, 3.1095, 5.4425], [17.1247, 0.7229, 6.3023], [17.9969, 3.9332, 8.6132], [14.7986, 6.2743, 7.7741], [15.6641, 7.7496, 5.4244], [17.1368, 5.3985, 6.2708], [17.9633, 8.6057, 8.603], [19.4774, 1.6011, 7.7859], [20.2954, 3.0074, 5.2815], [21.8423, 0.7322, 6.3053], [22.663, 3.942, 8.6033], [13.3409, -6.3123, 1.653], [12.5666, -7.7884, 4.0053], [11.0862, -5.2426, 3.0135], [10.0378, -8.7438, 0.561], [8.6365, -1.6173, 1.6256], [7.7421, -3.0596, 3.971], [6.3133, -0.7178, 3.0578], [5.3726, -3.9591, 0.6947], [8.6518, 3.0554, 1.6274], [7.7382, 1.6321, 3.9656], [15.6922, -5.3827, 3.0557], [5.3478, 0.7168, 0.7342], [18.0157, -6.295, 6.3002], [17.0807, -7.7299, 8.6269], [15.666, -5.3777, 7.714], [14.7958, -8.673, 5.4299], [18.0426, -1.6335, 1.6295], [17.1244, -3.0065, 3.9661], [15.7044, -0.6866, 3.0323], [14.7755, -3.9635, 0.7197], [13.348, -1.6245, 1.632], [12.4279, -3.0117, 4.0041], [10.9929, -0.7076, 3.0476], [10.071, -3.9446, 0.6904], [13.3504, -1.6429, 6.3259], [12.4034, -3.0729, 8.6372], [11.0279, -0.7209, 7.6951], [10.0561, -3.9983, 5.3689], [13.3246, 3.0569, 1.6122], [12.4148, 1.6351, 3.9687], [10.9899, 3.969, 3.0507], [10.0751, 0.7173, 0.7136], [13.3317, 3.0506, 6.3237], [12.3934, 1.651, 8.6809], [20.3611, -5.4007, 7.7424], [10.072, 0.7142, 5.3907], [3.9574, -1.6458, 1.6319], [12.4539, 6.2771, 3.99], [20.3958, -0.8585, 3.1047], [10.0799, 5.3806, 0.6999], [22.7199, -1.6471, 6.3298], [21.7969, -3.0575, 8.6547], [20.3801, -0.747, 7.7715], [19.4478, -3.9718, 5.4006], [18.0219, -1.6159, 6.3285], [17.0847, -3.0313, 8.6418], [15.6616, -0.6964, 7.7557], [14.78, -3.9544, 5.3792], [8.5374, -6.1965, 1.5133], [16.9511, 1.6686, 4.0606], [15.6515, 3.9922, 3.047], [14.7672, 0.7119, 0.7177], [18.0192, 3.0298, 6.3163], [17.09, 1.6272, 8.6678], [15.6707, 3.963, 7.7511], [14.7195, 0.6794, 5.4038], [8.6566, -1.6411, 6.3073], [17.1099, 6.2974, 8.6464], [25.0449, -0.7241, 7.7401], [14.7647, 5.3937, 5.4068], [13.3526, -6.3149, 6.2985], [21.7908, 1.625, 8.6546], [20.3561, 3.9484, 7.6892], [19.495, 0.6772, 5.5417], [19.4493, 1.6263, 3.0585]]}}, {"defect": "Si on Rh's site", "stoichiometric": {"effective formation energy, eV": {"r²SCAN": 3.78, "PBEsol": 3.81, "RPBE": 3.36}}, "0.2 at.% more Rh": {"effective formation energy, eV": {"r²SCAN": 5.94, "PBEsol": 5.79, "RPBE": 5.37}}, "0.2 at.% more Si": {"effective formation energy, eV": {"r²SCAN": 1.51, "PBEsol": 1.18, "RPBE": 1.32}}, "r²SCAN relaxation volume": 4.5, "in r²SCAN": {"parts": [{"part": "Si on Rh's site", "neighbours": {"Si": "1 at 2.58, 3 at 2.63, 3 at 2.74", "Rh": "3 at 2.67, 3 at 2.73"}, "Bader charge": 0.42, "Bader volume": 12.1}]}, "structure": {"elements, in order": "Si65Rh63", "positions": [[19.4701, 1.5897, 3.0662], [10.7837, -6.2831, 0.656], [3.0419, 0.5878, 1.6117], [13.3191, -5.3831, 4.0947], [14.7932, 6.2787, 3.0845], [6.289, -1.6021, 0.7321], [7.7481, -3.9253, 1.6096], [8.6372, -0.7438, 3.9485], [5.4673, 1.5572, 3.1252], [6.436, 3.0707, 0.7008], [7.7802, 0.7467, 1.6127], [8.6261, 3.9508, 3.9476], [24.1572, 1.5967, 7.7698], [15.6431, -6.2956, 5.4388], [7.7681, 0.7344, 6.2959], [17.9637, -5.4079, 8.6184], [14.7734, -3.0801, 3.0933], [15.6577, -1.5858, 0.7409], [7.7408, 5.4032, 1.6156], [17.9844, -0.7521, 3.9521], [10.1078, -3.0696, 3.082], [10.9599, -1.5738, 0.7251], [12.3631, -3.7601, 1.6005], [13.3199, -0.7268, 3.9527], [19.4733, 6.2822, 7.7662], [10.9755, -1.5974, 5.4312], [12.4413, -3.9285, 6.3011], [13.3227, -0.7168, 8.6454], [10.1113, 1.5985, 3.0861], [10.9764, 3.085, 0.7379], [12.4509, 0.7479, 1.6028], [13.3099, 3.939, 3.9349], [10.0941, 1.601, 7.7664], [10.9495, 3.0732, 5.4068], [12.448, 0.7323, 6.2685], [13.3076, 4.0268, 8.4423], [10.0951, 6.267, 3.0788], [10.9528, 7.7475, 0.7342], [12.4449, 5.4135, 1.5978], [13.3198, 8.6099, 3.9359], [19.4595, -3.0695, 7.7524], [20.3363, -1.6072, 5.4234], [12.4321, 5.4302, 6.2566], [22.6824, -0.724, 8.6081], [14.7859, -3.0709, 7.7816], [15.6593, -1.5944, 5.435], [17.1307, -3.9463, 6.2901], [17.9973, -0.7407, 8.6291], [14.7906, 1.5995, 3.0834], [15.642, 3.0801, 0.7438], [17.1168, 0.7302, 1.6128], [17.976, 3.942, 3.9506], [14.8004, 1.6165, 7.763], [15.6599, 3.07, 5.4097], [17.1421, 0.7307, 6.2773], [18.0081, 3.9485, 8.6114], [14.7889, 6.2821, 7.7527], [15.6555, 7.7527, 5.4267], [17.1381, 5.4144, 6.2803], [17.9873, 8.6175, 8.6341], [19.4887, 1.604, 7.7537], [20.3525, 3.0673, 5.3992], [21.8049, 0.7353, 6.2848], [22.6706, 3.9449, 8.6349], [13.3454, -6.3221, 1.6387], [12.4752, -7.707, 3.8275], [11.1834, -5.4144, 2.9079], [10.0649, -8.6605, 0.7312], [8.6461, -1.6142, 1.6192], [7.7434, -3.0539, 3.9706], [6.3201, -0.7187, 3.0424], [5.4038, -3.9629, 0.7194], [8.6524, 3.0771, 1.6443], [7.7428, 1.6404, 3.9787], [15.5359, -5.4503, 3.0247], [5.3661, 0.854, 0.7674], [18.004, -6.3021, 6.3047], [17.1115, -7.7396, 8.6595], [15.6573, -5.4126, 7.7544], [14.7493, -8.6616, 5.4012], [18.0006, -1.6326, 1.6264], [17.0886, -3.1027, 3.9471], [15.6687, -0.728, 3.0746], [14.6143, -4.1604, 0.7317], [13.3657, -1.6094, 1.6082], [12.4385, -3.0408, 3.9776], [11.001, -0.7215, 3.0567], [10.0708, -3.9352, 0.7296], [13.3335, -1.6106, 6.3154], [12.4192, -3.0505, 8.6513], [11.0324, -0.6578, 7.7571], [10.0986, -4.0079, 5.3411], [13.3269, 3.063, 1.6198], [12.4298, 1.6156, 3.9573], [10.9871, 3.9633, 3.0624], [10.0959, 0.7325, 0.7297], [13.3153, 3.0241, 6.2921], [12.4387, 1.7759, 8.8434], [20.3252, -5.4124, 7.7292], [10.0781, 0.7123, 5.402], [3.9857, -1.6284, 1.6056], [12.4367, 6.2941, 3.9502], [20.3321, -0.7627, 3.0799], [10.0747, 5.3972, 0.7122], [22.692, -1.6218, 6.2969], [21.8025, -3.0466, 8.6182], [20.3437, -0.7207, 7.7438], [19.4508, -3.9538, 5.4035], [18.0009, -1.6108, 6.2937], [17.1107, -3.0609, 8.6366], [15.6541, -0.6987, 7.7857], [14.787, -3.942, 5.4458], [8.6334, -6.2909, 1.6585], [17.1181, 1.6083, 3.9617], [15.6644, 3.9601, 3.0673], [14.7744, 0.7255, 0.7227], [18.0226, 3.0564, 6.2935], [17.1528, 1.6029, 8.6249], [15.6847, 3.9514, 7.7236], [14.7817, 0.7212, 5.4109], [8.6769, -1.6527, 6.3357], [17.0478, 6.2914, 8.691], [25.0432, -0.7192, 7.7367], [14.7637, 5.3889, 5.4045], [13.3126, -6.3272, 6.3109], [21.7923, 1.6204, 8.6458], [20.3584, 3.9706, 7.7333], [19.4931, 0.736, 5.3812]]}}, {"defect": "Rh interstitial", "stoichiometric": {"effective formation energy, eV": {"r²SCAN": 4.11, "PBEsol": 4.26, "RPBE": 3.74}}, "0.2 at.% more Rh": {"effective formation energy, eV": {"r²SCAN": 3.03, "PBEsol": 3.27, "RPBE": 2.73}}, "0.2 at.% more Si": {"effective formation energy, eV": {"r²SCAN": 5.25, "PBEsol": 5.58, "RPBE": 4.76}}, "r²SCAN relaxation volume": 25.6, "in r²SCAN": {"parts": [{"part": "Rh interstitial", "neighbours": {"Si": "3 at 2.15", "Rh": "1 at 2.43"}, "Bader charge": -1.73, "Bader volume": 16.9}]}, "structure": {"elements, in order": "Si64Rh65", "positions": [[10.9823, -6.2742, 0.7506], [3.0756, 0.7289, 1.5891], [13.3322, -5.4253, 3.9442], [14.7337, 6.2816, 3.1327], [6.2317, -1.5682, 0.6973], [7.5473, -3.4856, 1.7973], [8.6352, -0.7081, 3.9709], [5.4299, 1.5871, 3.0622], [6.2857, 3.0781, 0.7369], [7.7535, 0.7623, 1.593], [8.6174, 3.9537, 3.9205], [24.1567, 1.5499, 7.7093], [15.6249, -6.3016, 5.3662], [7.7786, 0.7219, 6.2878], [18.1871, -5.2058, 8.1681], [14.7866, -3.0738, 3.0828], [15.6626, -1.6395, 0.7539], [7.7612, 5.4215, 1.6047], [17.9789, -0.7341, 3.9539], [10.1093, -3.0876, 3.0776], [10.985, -1.6051, 0.7543], [12.4503, -3.9381, 1.5997], [13.3104, -0.7386, 3.9387], [19.4728, 6.2862, 7.7567], [10.9631, -1.6035, 5.4214], [12.4366, -3.9348, 6.2701], [13.2944, -0.7295, 8.6177], [10.1026, 1.6046, 3.0783], [10.945, 3.0899, 0.7293], [12.4153, 0.7119, 1.6108], [13.3125, 3.9285, 3.9608], [10.1022, 1.5979, 7.77], [10.9953, 3.0719, 5.3908], [12.4457, 0.7441, 6.2861], [13.3466, 3.9289, 8.6385], [10.0867, 6.2773, 3.0957], [10.9685, 7.7408, 0.7424], [12.3908, 5.4479, 1.6186], [13.326, 8.6093, 3.9492], [19.523, -3.0265, 7.7669], [20.3393, -1.6188, 5.4392], [12.4681, 5.4257, 6.2809], [22.671, -0.7611, 8.6228], [14.7884, -3.0812, 7.764], [15.6421, -1.5872, 5.4124], [17.0874, -3.8902, 6.251], [18.0088, -0.6833, 8.6005], [14.7946, 1.6052, 3.0851], [15.1931, 2.8853, 0.523], [17.1404, 0.7244, 1.5908], [17.981, 3.9323, 3.9584], [14.7809, 1.6, 7.7623], [15.6452, 3.0832, 5.4261], [17.1326, 0.7386, 6.308], [17.9948, 3.946, 8.6271], [14.7945, 6.2782, 7.7702], [15.6471, 7.7675, 5.4437], [17.1438, 5.41, 6.3223], [17.9896, 8.6225, 8.6207], [19.4857, 1.6205, 7.7714], [20.344, 3.0938, 5.4169], [21.8293, 0.7336, 6.3017], [22.6411, 3.9855, 8.5733], [19.6133, 1.4601, 3.223], [13.3415, -6.3273, 1.623], [12.4719, -7.7742, 3.9819], [11.0936, -5.3235, 3.0907], [10.115, -8.7521, 0.6403], [8.681, -1.5259, 1.628], [7.7337, -3.0058, 4.0505], [6.3041, -0.7271, 3.0544], [5.2694, -3.8618, 0.7637], [8.6507, 3.0565, 1.6264], [7.7263, 1.6052, 3.9446], [15.6721, -5.4005, 3.0474], [5.4009, 0.7218, 0.7131], [18.0181, -6.3396, 6.2085], [17.1361, -7.792, 8.6185], [15.5691, -5.4471, 7.6108], [14.7766, -8.6698, 5.3955], [18.013, -1.6342, 1.6443], [17.1031, -3.0594, 3.9609], [15.6711, -0.7123, 3.0491], [14.7667, -3.972, 0.7219], [13.3297, -1.6426, 1.6368], [12.4314, -3.0211, 3.9924], [10.9842, -0.7128, 3.0655], [10.1335, -3.9359, 0.7462], [13.3414, -1.6344, 6.3172], [12.405, -3.0469, 8.6352], [11.0169, -0.7241, 7.7038], [10.0735, -3.964, 5.3951], [13.2335, 3.0548, 1.6568], [12.4198, 1.6173, 3.9599], [10.9691, 3.9808, 3.0776], [10.102, 0.7383, 0.7021], [13.3498, 3.0459, 6.3055], [12.4194, 1.6337, 8.647], [20.4404, -5.3924, 7.6885], [10.0898, 0.7228, 5.3954], [3.9274, -1.5991, 1.6386], [12.4199, 6.2963, 3.9868], [20.3718, -0.7647, 3.0914], [10.0717, 5.4008, 0.7177], [22.6994, -1.6265, 6.3093], [21.8078, -3.058, 8.6447], [20.3769, -0.7126, 7.7523], [19.4443, -3.9626, 5.4098], [18.0289, -1.5861, 6.2819], [17.1541, -2.9277, 8.5447], [15.6595, -0.6979, 7.7297], [14.7542, -3.9523, 5.3808], [7.578, -5.2363, 0.5535], [17.0305, 1.592, 4.0695], [15.6432, 3.9366, 3.1092], [14.713, 0.6323, 0.7093], [18.0346, 3.0599, 6.3172], [17.1076, 1.6355, 8.6478], [15.6791, 3.9608, 7.7423], [14.7281, 0.6901, 5.4069], [8.6612, -1.6227, 6.3255], [17.1119, 6.3062, 8.6548], [25.0347, -0.7349, 7.7408], [14.765, 5.4039, 5.4178], [13.3063, -6.3215, 6.269], [21.7999, 1.6284, 8.6455], [20.3512, 3.9698, 7.7424], [19.4814, 0.701, 5.4475], [18.3477, 2.7245, 1.9584]]}}, {"defect": "Si on Rh's site and Rh interstitial, which the Si interstitial can turn into", "stoichiometric": {"effective formation energy, eV": {"r²SCAN": 4.91, "PBEsol": 5.21, "RPBE": 4.51}}, "0.2 at.% more Rh": {"effective formation energy, eV": {"r²SCAN": 5.99, "PBEsol": 6.2, "RPBE": 5.52}}, "0.2 at.% more Si": {"effective formation energy, eV": {"r²SCAN": 3.77, "PBEsol": 3.89, "RPBE": 3.49}}, "r²SCAN relaxation volume": 22.8, "in r²SCAN": {"parts": [{"part": "Si on Rh's site", "neighbours": {"Rh": "1 at 2.18, 3 at 2.50", "Si": "1 at 2.28, 3 at 2.55"}, "Bader charge": 0.95, "Bader volume": 9.7}, {"part": "Rh interstitial", "neighbours": {"Si": "4 at 2.18"}, "Bader charge": -2.02, "Bader volume": 18.1}], "the parts' distances from each other, from an antisite's lattice site": [1.67]}, "structure": {"elements, in order": "Si65Rh64", "positions": [[11.1298, -6.2255, 0.668], [3.0956, 0.751, 1.6088], [13.311, -5.4102, 3.9373], [14.7278, 6.2984, 3.1375], [6.2323, -1.5593, 0.6921], [7.5151, -3.4786, 1.776], [8.6431, -0.7042, 3.9724], [5.4411, 1.592, 3.0703], [6.2964, 3.0815, 0.7418], [7.7627, 0.7582, 1.601], [8.6254, 3.9445, 3.9246], [24.1402, 1.5452, 7.7034], [15.6245, -6.2977, 5.377], [7.7757, 0.7136, 6.2821], [18.1662, -5.1732, 8.1611], [14.7811, -3.0931, 3.0798], [15.6373, -1.6548, 0.742], [7.7661, 5.4107, 1.6013], [17.9989, -0.7541, 3.9317], [10.0975, -3.0868, 3.0691], [10.9937, -1.5993, 0.7514], [12.4294, -3.9489, 1.6163], [13.3035, -0.7522, 3.9543], [19.4698, 6.2918, 7.7759], [10.9787, -1.5963, 5.435], [12.4366, -3.9395, 6.2809], [13.3053, -0.7296, 8.6224], [10.108, 1.5991, 3.0837], [10.9489, 3.0817, 0.7383], [12.4114, 0.7104, 1.6187], [13.3065, 3.9314, 3.9693], [10.0934, 1.6097, 7.7696], [10.9968, 3.064, 5.3872], [12.4594, 0.7285, 6.2792], [13.362, 3.9407, 8.613], [10.0947, 6.266, 3.0908], [10.9616, 7.7617, 0.7273], [12.4014, 5.4482, 1.6148], [13.3273, 8.6112, 3.9473], [19.5277, -3.0205, 7.7501], [20.3374, -1.6202, 5.4372], [12.4699, 5.4247, 6.2777], [22.6678, -0.7627, 8.6237], [14.785, -3.0778, 7.7606], [15.6466, -1.5981, 5.4123], [17.0821, -3.8908, 6.242], [18.0049, -0.6942, 8.6002], [14.7939, 1.6137, 3.0732], [15.1856, 2.9067, 0.4906], [17.0578, 0.5773, 1.5426], [17.9325, 4.0151, 4.1054], [14.8003, 1.6029, 7.7567], [15.6561, 3.0666, 5.405], [17.1173, 0.7454, 6.2867], [17.9913, 3.941, 8.6377], [14.7911, 6.2817, 7.7668], [15.6482, 7.7709, 5.4455], [17.1321, 5.4356, 6.3376], [18.0064, 8.6434, 8.6318], [19.4809, 1.6125, 7.7825], [20.3218, 3.074, 5.4371], [21.8274, 0.7354, 6.3029], [22.6321, 3.9907, 8.5736], [18.3116, 2.7612, 1.9218], [19.6268, 1.4463, 3.2368], [13.3357, -6.2878, 1.6479], [12.4702, -7.7472, 3.9872], [10.8554, -5.4572, 3.0489], [10.0731, -8.5139, 0.7744], [8.6888, -1.5367, 1.6251], [7.7489, -3.0003, 4.0448], [6.3063, -0.73, 3.0581], [5.301, -3.8867, 0.7572], [8.6482, 3.0589, 1.6238], [7.7394, 1.6008, 3.9475], [15.6738, -5.4019, 3.0598], [5.4113, 0.7383, 0.7281], [18.0151, -6.3472, 6.2195], [17.1142, -7.8113, 8.6414], [15.5938, -5.4403, 7.6422], [14.7761, -8.6593, 5.394], [18.038, -1.6286, 1.6049], [17.1182, -3.0699, 3.9445], [15.6537, -0.7513, 3.0727], [14.7615, -3.9803, 0.723], [13.3211, -1.6495, 1.6477], [12.4033, -3.1003, 3.9553], [10.9907, -0.7253, 3.0814], [10.1527, -3.9587, 0.7242], [13.3198, -1.6127, 6.2955], [12.4152, -3.0483, 8.6239], [10.9797, -0.6961, 7.7832], [10.0971, -3.9465, 5.4342], [13.2439, 3.0577, 1.6644], [12.4325, 1.6014, 3.9664], [10.9718, 3.9678, 3.082], [10.1063, 0.7353, 0.7149], [13.3567, 3.0351, 6.2968], [12.4585, 1.6099, 8.6294], [20.4349, -5.4075, 7.6832], [10.1057, 0.7164, 5.4082], [3.9371, -1.5968, 1.6185], [12.4184, 6.2967, 3.9764], [20.3773, -0.7629, 3.0641], [10.0841, 5.399, 0.719], [22.6892, -1.6163, 6.299], [21.8097, -3.0564, 8.6348], [20.3665, -0.7112, 7.7517], [19.4483, -3.9649, 5.4129], [18.0085, -1.5955, 6.2795], [17.1475, -2.9594, 8.5695], [15.6483, -0.7083, 7.7311], [14.7554, -3.9411, 5.3909], [7.6891, -5.3477, 0.6645], [17.1644, 1.634, 3.8312], [15.6658, 3.9587, 3.1283], [14.7075, 0.638, 0.7245], [17.995, 3.0348, 6.3114], [17.1091, 1.623, 8.6494], [15.6874, 3.9599, 7.7371], [14.8076, 0.7274, 5.379], [8.672, -1.614, 6.3323], [17.113, 6.3113, 8.6631], [25.0249, -0.7368, 7.7392], [14.7636, 5.4137, 5.4196], [13.3038, -6.3013, 6.2783], [21.803, 1.6246, 8.6476], [20.3345, 3.9546, 7.7527], [19.4543, 0.6956, 5.4458]]}}, {"defect": "Si interstitial", "stoichiometric": {"effective formation energy, eV": {"r²SCAN": 5.54, "PBEsol": 5.73, "RPBE": 5.06}}, "0.2 at.% more Rh": {"effective formation energy, eV": {"r²SCAN": 6.62, "PBEsol": 6.72, "RPBE": 6.06}}, "0.2 at.% more Si": {"effective formation energy, eV": {"r²SCAN": 4.41, "PBEsol": 4.41, "RPBE": 4.04}}, "r²SCAN relaxation volume": 20.5, "in r²SCAN": {"parts": [{"part": "Si interstitial", "neighbours": {"Si": "1 at 2.19, 1 at 2.34, 1 at 2.39", "Rh": "2 at 2.24, 1 at 2.43, 1 at 2.57, 1 at 2.67"}}], "dumbbell": "Si and Si share Si's site, 2.19 Å apart.", "other atoms far off any site, with that distance": [["Si", 1.17]]}}], "run_times": ["r²SCAN relaxation of the crystal, and its stresses in each functional, in our DFT code (8 atoms): 77 s on 16 vCPUs (AMD EPYC).", "r²SCAN relaxation in our DFT code, 8 runs (127 to 129 atoms): 17 to 128 s each on 16 vCPUs (AMD EPYC).", "r²SCAN single point, with a search for lower electronic states, in our DFT code, 8 runs (127 to 129 atoms): 447 to 566 s each on 16 vCPUs (AMD EPYC).", "PBEsol single point, with a search for lower electronic states, in our DFT code, 8 runs (127 to 129 atoms): 205 to 344 s each on 16 vCPUs (AMD EPYC, Intel Xeon).", "RPBE single point, with a search for lower electronic states, in our DFT code, 8 runs (127 to 129 atoms): 205 to 273 s each on 16 vCPUs (AMD EPYC, Intel Xeon).", "r²SCAN vibrations in our DFT code, 8 runs (127 to 129 atoms): 20 to 374 s each on one H200.", "search for forms on a learned potential, 6 runs (127 to 129 atoms): 43 to 199 s each on 16 vCPUs (AMD EPYC, Intel Xeon).", "r²SCAN single points on proposed structures in our DFT code, 6 runs (127 to 129 atoms): 42 to 90 s each on 16 vCPUs (AMD EPYC, Intel Xeon)."]}